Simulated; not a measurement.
{"formula": "Ra2BiTaO6", "space_group": "C2/m", "property": "band gap", "method": {"name": "HSE06, without phonons or spin–orbit coupling, but for the values that name the coupling", "program": "dft", "known_error": "In our tests on 25 oxides of early transition metals to which it gave 2 to 4 eV, HSE06 missed the measured gap, mostly an edge of absorption, by 0.4 eV on average, and was usually too wide."}, "notes": ["The change that spin–orbit coupling makes to the gap is from HSE06 made self-consistent with it.", "Coordinates of k are in the reciprocal axes of the conventional cell.", "The remaining notes are on the crystal's structure and ground state.", "Nearly all the compounds of Ra from which the hull is built are copies of like elements' compounds, so a missing competing phase is likelier than usual."], "structure": {"cell": {"a": 10.621, "b": 6.13, "c": 6.142, "beta": 125.31}, "sites": [["Ra", "4i", 0.2499, 0, 0.7496], ["Bi", "2a", 0, 0, 0], ["Ta", "2d", 0, 0.5, 0.5], ["O", "4i", 0.2702, 0, 0.2466], ["O", "8j", 0.012, 0.2698, 0.2826]], "relaxed_in": "r²SCAN", "starting_structure": "a guess, made by putting other elements into another crystal's structure, with its cell estimated from like compounds, by learned potentials and a fit to DFT's volumes"}, "values": {"band_gap_eV": 3.79, "gap_type": "direct", "valence_top_at": "zone-boundary point k = (0, 0, 0.5)", "conduction_bottom_at": "zone-boundary point k = (0, 0, 0.5)", "least_direct_gap_eV": 3.79, "band_gap_with_spin_orbit_eV": 3.02, "least_direct_gap_with_spin_orbit_eV": 3.02}, "ground_state": {"method": "r²SCAN", "program": "dft", "energy_above_hull_meV_per_atom": 0, "band_gap_eV": 3.09, "band_gap_with_spin_orbit_eV": 2.36, "magnetic_order": "none"}, "notes_on_the_results": {"notes": ["The valence bands are as high at the zone-boundary point k = (0.5, 0.5, 0), to within 0.01 eV."]}, "run_times": {"this_property": ["HSE06 single point with band energies, 2 runs (10 atoms, 3×3×3 k-mesh): 9 s (bands at 3 k-points) and 12 s (bands at 5 k-points) on 16 vCPUs.", "HSE06+SOC single point with band energies (10 atoms, 3×3×3 k-mesh, bands at 3 k-points): 6.3 min on 32 vCPUs (Intel Xeon).", "Together these used 3.5 vCPU-hours."]}}